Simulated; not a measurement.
{"series": "Thermal ALD on CoSi₂(111) from Co(EtCp)2", "what_changes": "the co-reactant", "about": "These values are gathered from the members' own records, and the series may have further members that aren't given here. A pair of members is compared in the methods that have both. The methods disagree on it if two put it in opposite orders, each by more than any stated margin, and it's otherwise too close to tell if one is within that margin. Signs are counted likewise. A percentage is null where the mean size is within the margin. Agreement between methods doesn't show that they're right.", "quantities": [{"quantity": "the lowest temperature at which the film grows, limited or not, in K", "methods_and_checks": ["Our own mean-field simulations of thermal ALD on one face of the film, every 25 °C from 50 to 650 °C, with rate constants from plane-wave DFT: rev-vdW-DF2's structures and vibrations, and each functional's single points. Doses are 10 Pa of the precursor for 2 s and 100 Pa of each co-reactant for 10 s. optB88-vdW is close kin to rev-vdW-DF2, and RPBE has no dispersion, which can give a molecule a false barrier to landing. The model has only the film's own surface and buries free carbon only where a quantity says so, so it can miss the decomposition that ends a real window. It assumes that by-products never return, so that an uphill cycle can run, that a dose of Si or B limits itself, and that just one layer of a compound film can react in a cycle, and mixes freely. It also assumes that H and a co-reactant's own species don't crowd the precursor's, though in DFT's layers they do. Many windows rest on that, so a note gives rev-vdW-DF2's value with shared crowding where it differs. Each cycle has its own list of steps, whose choice can change a carbon-bearing precursor's growth hundreds of times, and decide whether there is any. A full layer can jam, since a step's products need their whole size in it, which can give a false lack of growth. Growth can be very sensitive to those sizes: making one residue 7% smaller cut one cycle's a hundredfold, and giving fragments that differ only in H their own sizes, in place of one, moved some onsets by over 200 K, in several functionals alike. Growth counts as the film's where it's near its composition, the precursor doesn't go on depositing with its residues, and no one foreign solid stays favoured, with over one atom a nm² of its foreign elements on the face, through all the doses (in unlimited growth, the precursor's) of the last cycle, or of most of the last ones where they swing. One usually is after some dose, so a real film may be impure. Growth doesn't count as self-limited where a longer dose of the precursor, or of a co-reactant with Al or Zn, was found to raise the deposit steeply, to several layers. All four functionals put every checked deposition from a halide, a carbonyl or RuO4 too far uphill, by about half of its enthalpy's mean size, so a lack of growth, or etching, may be false even where they agree. This model missed our pass mark against published processes (70% of each outcome right, and temperatures within 50 K, better than guessing their median and 75% in order). So did an earlier version, whose cases guided its changes. It ran at its own doses, on flat faces, and is fitted to no case, but wasn't built blind to any. Growth counted, self-limited or not, at any temperature that the paper tried, unless one foreign solid stayed favoured. The figures are rev-vdW-DF2's. Its new cases are too few for a pass. Of 6 processes that grew the metal, it grew it in 3, but all of those are just old cases with one more dose. In 6 that grew an oxide or a nitride, it grew no metal, but nothing else either. For 7 precursors, its temperatures of decomposition were a mean 219 K from the published ones (42% of the absolute temperature; +162 K with its sign), or 120 K (23%; +40 K) if their carbon can become graphite, against 85 K for guessing their median. Many of the published ones are only upper bounds, and one is disputed. On the old cases, which are no test of the changes, it grew the metal in 19 of the 24 that did (RPBE in 4, and rev-vdW-DF2 in 2 if every adsorbate crowds every other), and wrongly in 3 of the 11 that didn't. It was off by 78 K (16%; +58 K) in 18 lowest reported temperatures of growth, against 47 K for guessing, and by 267 K (50%; +255 K) in 8 of decomposition, or 126 K (24%; +37 K) with graphite, against 86 K. Temperatures outside 50 to 650 °C count as those ends, and without graphite 9 of the 15 precursors didn't decompose below 650 °C. Most of the processes that grew the metal burn the ligands of Ru, Rh or Ir, and none confirms the model's growth from a chloride, or of a silicide or an aluminide. The model also missed our pass mark on published processes for Co, Cu, Ni, Pt, W and four nitrides, with no silicide or aluminide among them. They were listed beforehand, but the model was then changed after runs on closely related cycles, and a few weren't calculated. In rev-vdW-DF2 it grew the metal in 13 of 15 that did (7 if every adsorbate crowds every other, and 4 in RPBE), though two of those were only a Cu precursor's own decomposition. The count stayed at 13 until more of nitrogen's steps were added, which made it 14, but that came after these results had been seen, so the gain is no test. It grew the metal in just 2 of 12 more that had been set aside as poorer tests. It grew a conducting nitride in 2 of 10 that did, and only from 450 °C. Of 28 that gave an oxide, another nitride or nothing, it wrongly grew the conductor in 11 (4 with that crowding), and nothing in 14. With O₂ or O₃ as the only co-reactant, all 12 processes of Co, Cu, Ni and W really gave oxides, but it gave the metal in 7. It was off by a mean 122 K (23% of the absolute temperature; +89 K with its sign) in 11 lowest reported temperatures of growth, most of all on the nitrides, against 79 K for guessing their median. In 11 temperatures of decomposition, many only bounds and none on Cu or Ni, it was off by 264 K (51%; +264 K), or 135 K (26%; +84 K) with graphite, against 66 K. Those figures count as 650 °C the 2 that didn't grow below that, and the 7 that didn't decompose (1 with graphite)."], "members": [{"member": "Si2Cl6 and then H2", "note": "None up to 923 K in rev-vdW-DF2, r²SCAN+rVV10, optB88-vdW and RPBE. Any metal from the precursor by itself grows at this compound face's rates, though it would soon cover the face, so such growth may be false. The precursor's carbon has no sink in the model's main runs, so any that stays shuts the face, and limits the growth by assumption. A lack of deposition by the precursor alone, or a window's upper end, is therefore no sign that it's stable. In the other limit, if its carbon can also become graphite with no barrier, which may be too easy, the precursor alone first goes on depositing at 350 °C in rev-vdW-DF2. Only bare C atoms and chains become graphite, so any other fragments can jam the face, and delay that by over 100 K. Growth counts as self-limited at 325 to 450 °C in optB88-vdW, though it's unlimited at a lower temperature. Only thresholds tell the two apart, so it may still rise in step with the dose."}, {"member": "Si2H6", "note": "None up to 923 K in rev-vdW-DF2, r²SCAN+rVV10, optB88-vdW and RPBE. The cycles already deposit from 698 K in rev-vdW-DF2 (solid C), 848 K in r²SCAN+rVV10 (solid C) and 873 K in optB88-vdW (solid C), and only the favouring of that solid keeps this from counting. How much of it would form wasn't calculated. Any metal from the precursor by itself grows at this compound face's rates, though it would soon cover the face, so such growth may be false. The precursor's carbon has no sink in the model's main runs, so any that stays shuts the face, and limits the growth by assumption. A lack of deposition by the precursor alone, or a window's upper end, is therefore no sign that it's stable. In the other limit, if its carbon can also become graphite with no barrier, which may be too easy, the precursor alone first goes on depositing at 350 °C in rev-vdW-DF2. Only bare C atoms and chains become graphite, so any other fragments can jam the face, and delay that by over 100 K."}, {"member": "Si3H8", "note": "None up to 923 K in rev-vdW-DF2, r²SCAN+rVV10, optB88-vdW and RPBE. The cycles already deposit from 698 K in rev-vdW-DF2 (solid C), 848 K in r²SCAN+rVV10 (solid C) and 873 K in optB88-vdW (solid C), and only the favouring of that solid keeps this from counting. How much of it would form wasn't calculated. Any metal from the precursor by itself grows at this compound face's rates, though it would soon cover the face, so such growth may be false. The precursor's carbon has no sink in the model's main runs, so any that stays shuts the face, and limits the growth by assumption. A lack of deposition by the precursor alone, or a window's upper end, is therefore no sign that it's stable. In the other limit, if its carbon can also become graphite with no barrier, which may be too easy, the precursor alone first goes on depositing at 350 °C in rev-vdW-DF2. Only bare C atoms and chains become graphite, so any other fragments can jam the face, and delay that by over 100 K."}, {"member": "SiCl4 and then H2", "note": "None up to 923 K in rev-vdW-DF2, r²SCAN+rVV10, optB88-vdW and RPBE. Any metal from the precursor by itself grows at this compound face's rates, though it would soon cover the face, so such growth may be false. The precursor's carbon has no sink in the model's main runs, so any that stays shuts the face, and limits the growth by assumption. A lack of deposition by the precursor alone, or a window's upper end, is therefore no sign that it's stable. In the other limit, if its carbon can also become graphite with no barrier, which may be too easy, the precursor alone first goes on depositing at 350 °C in rev-vdW-DF2. Only bare C atoms and chains become graphite, so any other fragments can jam the face, and delay that by over 100 K. Growth counts as self-limited at 325 to 450 °C in optB88-vdW, though it's unlimited at a lower temperature. Only thresholds tell the two apart, so it may still rise in step with the dose."}, {"member": "SiH2Cl2", "note": "None up to 923 K in rev-vdW-DF2, optB88-vdW and RPBE. The cycles already deposit from 698 K in rev-vdW-DF2 (solid C), 773 K in r²SCAN+rVV10 (solid C) and 598 K in optB88-vdW (solid C), and only the favouring of that solid keeps this from counting. How much of it would form wasn't calculated. Any metal from the precursor by itself grows at this compound face's rates, though it would soon cover the face, so such growth may be false. The precursor's carbon has no sink in the model's main runs, so any that stays shuts the face, and limits the growth by assumption. A lack of deposition by the precursor alone, or a window's upper end, is therefore no sign that it's stable. In the other limit, if its carbon can also become graphite with no barrier, which may be too easy, the precursor alone first goes on depositing at 350 °C in rev-vdW-DF2. Only bare C atoms and chains become graphite, so any other fragments can jam the face, and delay that by over 100 K. ", "r²SCAN+rVV10": 873.0}, {"member": "SiH2I2", "note": "None up to 923 K in rev-vdW-DF2, r²SCAN+rVV10, optB88-vdW and RPBE. The cycles already deposit from 698 K in rev-vdW-DF2 (solid C), 798 K in r²SCAN+rVV10 (solid C) and 873 K in optB88-vdW (solid C), and only the favouring of that solid keeps this from counting. How much of it would form wasn't calculated. Any metal from the precursor by itself grows at this compound face's rates, though it would soon cover the face, so such growth may be false. The precursor's carbon has no sink in the model's main runs, so any that stays shuts the face, and limits the growth by assumption. A lack of deposition by the precursor alone, or a window's upper end, is therefore no sign that it's stable. In the other limit, if its carbon can also become graphite with no barrier, which may be too easy, the precursor alone first goes on depositing at 350 °C in rev-vdW-DF2. Only bare C atoms and chains become graphite, so any other fragments can jam the face, and delay that by over 100 K."}, {"member": "SiH3CH3", "note": "None up to 923 K in rev-vdW-DF2, r²SCAN+rVV10, optB88-vdW and RPBE. The cycles already deposit from 698 K in rev-vdW-DF2 (solid C), 823 K in r²SCAN+rVV10 (solid C) and 873 K in optB88-vdW (solid C), and only the favouring of that solid keeps this from counting. How much of it would form wasn't calculated. Any metal from the precursor by itself grows at this compound face's rates, though it would soon cover the face, so such growth may be false. The precursor's carbon has no sink in the model's main runs, so any that stays shuts the face, and limits the growth by assumption. A lack of deposition by the precursor alone, or a window's upper end, is therefore no sign that it's stable. In the other limit, if its carbon can also become graphite with no barrier, which may be too easy, the precursor alone first goes on depositing at 350 °C in rev-vdW-DF2. Only bare C atoms and chains become graphite, so any other fragments can jam the face, and delay that by over 100 K."}, {"member": "SiH3Cl", "note": "None up to 923 K in rev-vdW-DF2, r²SCAN+rVV10, optB88-vdW and RPBE. The cycles already deposit from 698 K in rev-vdW-DF2 (solid C), 773 K in r²SCAN+rVV10 (solid C) and 873 K in optB88-vdW (solid C), and only the favouring of that solid keeps this from counting. How much of it would form wasn't calculated. Any metal from the precursor by itself grows at this compound face's rates, though it would soon cover the face, so such growth may be false. The precursor's carbon has no sink in the model's main runs, so any that stays shuts the face, and limits the growth by assumption. A lack of deposition by the precursor alone, or a window's upper end, is therefore no sign that it's stable. In the other limit, if its carbon can also become graphite with no barrier, which may be too easy, the precursor alone first goes on depositing at 350 °C in rev-vdW-DF2. Only bare C atoms and chains become graphite, so any other fragments can jam the face, and delay that by over 100 K. "}, {"member": "SiH3N(CH3)2", "note": "None up to 923 K in rev-vdW-DF2, r²SCAN+rVV10, optB88-vdW and RPBE. The cycles already deposit from 698 K in rev-vdW-DF2 (solid C), 848 K in r²SCAN+rVV10 (solid C) and 873 K in optB88-vdW (solid C), and only the favouring of that solid keeps this from counting. How much of it would form wasn't calculated. Any metal from the precursor by itself grows at this compound face's rates, though it would soon cover the face, so such growth may be false. The precursor's carbon has no sink in the model's main runs, so any that stays shuts the face, and limits the growth by assumption. A lack of deposition by the precursor alone, or a window's upper end, is therefore no sign that it's stable. In the other limit, if its carbon can also become graphite with no barrier, which may be too easy, the precursor alone first goes on depositing at 350 °C in rev-vdW-DF2. Only bare C atoms and chains become graphite, so any other fragments can jam the face, and delay that by over 100 K."}, {"member": "SiH4", "note": "None up to 923 K in rev-vdW-DF2, r²SCAN+rVV10, optB88-vdW and RPBE. The cycles already deposit from 698 K in rev-vdW-DF2 (solid C), 848 K in r²SCAN+rVV10 (solid C) and 873 K in optB88-vdW (solid C), and only the favouring of that solid keeps this from counting. How much of it would form wasn't calculated. Any metal from the precursor by itself grows at this compound face's rates, though it would soon cover the face, so such growth may be false. The precursor's carbon has no sink in the model's main runs, so any that stays shuts the face, and limits the growth by assumption. A lack of deposition by the precursor alone, or a window's upper end, is therefore no sign that it's stable. In the other limit, if its carbon can also become graphite with no barrier, which may be too easy, the precursor alone first goes on depositing at 350 °C in rev-vdW-DF2. Only bare C atoms and chains become graphite, so any other fragments can jam the face, and delay that by over 100 K."}, {"member": "SiH4 and then H2", "note": "None up to 923 K in RPBE. With shared crowding, none. The cycles already deposit from 623 K in rev-vdW-DF2 (solid C), 598 K in r²SCAN+rVV10 (solid C) and 573 K in optB88-vdW (solid C), and only the favouring of that solid keeps this from counting. How much of it would form wasn't calculated. Any metal from the precursor by itself grows at this compound face's rates, though it would soon cover the face, so such growth may be false. The precursor's carbon has no sink in the model's main runs, so any that stays shuts the face, and limits the growth by assumption. A lack of deposition by the precursor alone, or a window's upper end, is therefore no sign that it's stable. In the other limit, if its carbon can also become graphite with no barrier, which may be too easy, the precursor alone first goes on depositing at 350 °C in rev-vdW-DF2. Only bare C atoms and chains become graphite, so any other fragments can jam the face, and delay that by over 100 K. Growth counts as self-limited at 325 to 450 °C in optB88-vdW, though it's unlimited at a lower temperature. Only thresholds tell the two apart, so it may still rise in step with the dose.", "rev-vdW-DF2": 698.0, "r²SCAN+rVV10": 773.0, "optB88-vdW": 698.0}, {"member": "SiHCl3 and then H2", "note": "None up to 923 K in rev-vdW-DF2, r²SCAN+rVV10, optB88-vdW and RPBE. The cycles already deposit from 623 K in rev-vdW-DF2 (solid C), 648 K in r²SCAN+rVV10 (solid C) and 573 K in optB88-vdW (solid C), and only the favouring of that solid keeps this from counting. How much of it would form wasn't calculated. Any metal from the precursor by itself grows at this compound face's rates, though it would soon cover the face, so such growth may be false. The precursor's carbon has no sink in the model's main runs, so any that stays shuts the face, and limits the growth by assumption. A lack of deposition by the precursor alone, or a window's upper end, is therefore no sign that it's stable. In the other limit, if its carbon can also become graphite with no barrier, which may be too easy, the precursor alone first goes on depositing at 350 °C in rev-vdW-DF2. Only bare C atoms and chains become graphite, so any other fragments can jam the face, and delay that by over 100 K. Growth counts as self-limited at 325 to 450 °C in optB88-vdW, though it's unlimited at a lower temperature. Only thresholds tell the two apart, so it may still rise in step with the dose."}]}, {"quantity": "the width of the film's window of self-limited growth up to 400 °C, in K (25 for each temperature in it)", "methods_and_checks": ["Our own mean-field simulations of thermal ALD on one face of the film, every 25 °C from 50 to 650 °C, with rate constants from plane-wave DFT: rev-vdW-DF2's structures and vibrations, and each functional's single points. Doses are 10 Pa of the precursor for 2 s and 100 Pa of each co-reactant for 10 s. optB88-vdW is close kin to rev-vdW-DF2, and RPBE has no dispersion, which can give a molecule a false barrier to landing. The model has only the film's own surface and buries free carbon only where a quantity says so, so it can miss the decomposition that ends a real window. It assumes that by-products never return, so that an uphill cycle can run, that a dose of Si or B limits itself, and that just one layer of a compound film can react in a cycle, and mixes freely. It also assumes that H and a co-reactant's own species don't crowd the precursor's, though in DFT's layers they do. Many windows rest on that, so a note gives rev-vdW-DF2's value with shared crowding where it differs. Each cycle has its own list of steps, whose choice can change a carbon-bearing precursor's growth hundreds of times, and decide whether there is any. A full layer can jam, since a step's products need their whole size in it, which can give a false lack of growth. Growth can be very sensitive to those sizes: making one residue 7% smaller cut one cycle's a hundredfold, and giving fragments that differ only in H their own sizes, in place of one, moved some onsets by over 200 K, in several functionals alike. Growth counts as the film's where it's near its composition, the precursor doesn't go on depositing with its residues, and no one foreign solid stays favoured, with over one atom a nm² of its foreign elements on the face, through all the doses (in unlimited growth, the precursor's) of the last cycle, or of most of the last ones where they swing. One usually is after some dose, so a real film may be impure. Growth doesn't count as self-limited where a longer dose of the precursor, or of a co-reactant with Al or Zn, was found to raise the deposit steeply, to several layers. All four functionals put every checked deposition from a halide, a carbonyl or RuO4 too far uphill, by about half of its enthalpy's mean size, so a lack of growth, or etching, may be false even where they agree. This model missed our pass mark against published processes (70% of each outcome right, and temperatures within 50 K, better than guessing their median and 75% in order). So did an earlier version, whose cases guided its changes. It ran at its own doses, on flat faces, and is fitted to no case, but wasn't built blind to any. Growth counted, self-limited or not, at any temperature that the paper tried, unless one foreign solid stayed favoured. The figures are rev-vdW-DF2's. Its new cases are too few for a pass. Of 6 processes that grew the metal, it grew it in 3, but all of those are just old cases with one more dose. In 6 that grew an oxide or a nitride, it grew no metal, but nothing else either. For 7 precursors, its temperatures of decomposition were a mean 219 K from the published ones (42% of the absolute temperature; +162 K with its sign), or 120 K (23%; +40 K) if their carbon can become graphite, against 85 K for guessing their median. Many of the published ones are only upper bounds, and one is disputed. On the old cases, which are no test of the changes, it grew the metal in 19 of the 24 that did (RPBE in 4, and rev-vdW-DF2 in 2 if every adsorbate crowds every other), and wrongly in 3 of the 11 that didn't. It was off by 78 K (16%; +58 K) in 18 lowest reported temperatures of growth, against 47 K for guessing, and by 267 K (50%; +255 K) in 8 of decomposition, or 126 K (24%; +37 K) with graphite, against 86 K. Temperatures outside 50 to 650 °C count as those ends, and without graphite 9 of the 15 precursors didn't decompose below 650 °C. Most of the processes that grew the metal burn the ligands of Ru, Rh or Ir, and none confirms the model's growth from a chloride, or of a silicide or an aluminide. The model also missed our pass mark on published processes for Co, Cu, Ni, Pt, W and four nitrides, with no silicide or aluminide among them. They were listed beforehand, but the model was then changed after runs on closely related cycles, and a few weren't calculated. In rev-vdW-DF2 it grew the metal in 13 of 15 that did (7 if every adsorbate crowds every other, and 4 in RPBE), though two of those were only a Cu precursor's own decomposition. The count stayed at 13 until more of nitrogen's steps were added, which made it 14, but that came after these results had been seen, so the gain is no test. It grew the metal in just 2 of 12 more that had been set aside as poorer tests. It grew a conducting nitride in 2 of 10 that did, and only from 450 °C. Of 28 that gave an oxide, another nitride or nothing, it wrongly grew the conductor in 11 (4 with that crowding), and nothing in 14. With O₂ or O₃ as the only co-reactant, all 12 processes of Co, Cu, Ni and W really gave oxides, but it gave the metal in 7. It was off by a mean 122 K (23% of the absolute temperature; +89 K with its sign) in 11 lowest reported temperatures of growth, most of all on the nitrides, against 79 K for guessing their median. In 11 temperatures of decomposition, many only bounds and none on Cu or Ni, it was off by 264 K (51%; +264 K), or 135 K (26%; +84 K) with graphite, against 66 K. Those figures count as 650 °C the 2 that didn't grow below that, and the 7 that didn't decompose (1 with graphite)."], "members": [{"member": "Si2Cl6 and then H2", "note": "Any metal from the precursor by itself grows at this compound face's rates, though it would soon cover the face, so such growth may be false. The precursor's carbon has no sink in the model's main runs, so any that stays shuts the face, and limits the growth by assumption. A lack of deposition by the precursor alone, or a window's upper end, is therefore no sign that it's stable. In the other limit, if its carbon can also become graphite with no barrier, which may be too easy, the precursor alone first goes on depositing at 350 °C in rev-vdW-DF2. Only bare C atoms and chains become graphite, so any other fragments can jam the face, and delay that by over 100 K. Growth counts as self-limited at 325 to 450 °C in optB88-vdW, though it's unlimited at a lower temperature. Only thresholds tell the two apart, so it may still rise in step with the dose.", "rev-vdW-DF2": 0.0, "r²SCAN+rVV10": 0.0, "optB88-vdW": 0.0, "RPBE": 0.0}, {"member": "Si2H6", "note": "Any metal from the precursor by itself grows at this compound face's rates, though it would soon cover the face, so such growth may be false. The precursor's carbon has no sink in the model's main runs, so any that stays shuts the face, and limits the growth by assumption. A lack of deposition by the precursor alone, or a window's upper end, is therefore no sign that it's stable. In the other limit, if its carbon can also become graphite with no barrier, which may be too easy, the precursor alone first goes on depositing at 350 °C in rev-vdW-DF2. Only bare C atoms and chains become graphite, so any other fragments can jam the face, and delay that by over 100 K.", "rev-vdW-DF2": 0.0, "r²SCAN+rVV10": 0.0, "optB88-vdW": 0.0, "RPBE": 0.0}, {"member": "Si3H8", "note": "Any metal from the precursor by itself grows at this compound face's rates, though it would soon cover the face, so such growth may be false. The precursor's carbon has no sink in the model's main runs, so any that stays shuts the face, and limits the growth by assumption. A lack of deposition by the precursor alone, or a window's upper end, is therefore no sign that it's stable. In the other limit, if its carbon can also become graphite with no barrier, which may be too easy, the precursor alone first goes on depositing at 350 °C in rev-vdW-DF2. Only bare C atoms and chains become graphite, so any other fragments can jam the face, and delay that by over 100 K.", "rev-vdW-DF2": 0.0, "r²SCAN+rVV10": 0.0, "optB88-vdW": 0.0, "RPBE": 0.0}, {"member": "SiCl4 and then H2", "note": "Any metal from the precursor by itself grows at this compound face's rates, though it would soon cover the face, so such growth may be false. The precursor's carbon has no sink in the model's main runs, so any that stays shuts the face, and limits the growth by assumption. A lack of deposition by the precursor alone, or a window's upper end, is therefore no sign that it's stable. In the other limit, if its carbon can also become graphite with no barrier, which may be too easy, the precursor alone first goes on depositing at 350 °C in rev-vdW-DF2. Only bare C atoms and chains become graphite, so any other fragments can jam the face, and delay that by over 100 K. Growth counts as self-limited at 325 to 450 °C in optB88-vdW, though it's unlimited at a lower temperature. Only thresholds tell the two apart, so it may still rise in step with the dose.", "rev-vdW-DF2": 0.0, "r²SCAN+rVV10": 0.0, "optB88-vdW": 0.0, "RPBE": 0.0}, {"member": "SiH2Cl2", "note": "Any metal from the precursor by itself grows at this compound face's rates, though it would soon cover the face, so such growth may be false. The precursor's carbon has no sink in the model's main runs, so any that stays shuts the face, and limits the growth by assumption. A lack of deposition by the precursor alone, or a window's upper end, is therefore no sign that it's stable. In the other limit, if its carbon can also become graphite with no barrier, which may be too easy, the precursor alone first goes on depositing at 350 °C in rev-vdW-DF2. Only bare C atoms and chains become graphite, so any other fragments can jam the face, and delay that by over 100 K. ", "rev-vdW-DF2": 0.0, "r²SCAN+rVV10": 0.0, "optB88-vdW": 0.0, "RPBE": 0.0}, {"member": "SiH2I2", "note": "Any metal from the precursor by itself grows at this compound face's rates, though it would soon cover the face, so such growth may be false. The precursor's carbon has no sink in the model's main runs, so any that stays shuts the face, and limits the growth by assumption. A lack of deposition by the precursor alone, or a window's upper end, is therefore no sign that it's stable. In the other limit, if its carbon can also become graphite with no barrier, which may be too easy, the precursor alone first goes on depositing at 350 °C in rev-vdW-DF2. Only bare C atoms and chains become graphite, so any other fragments can jam the face, and delay that by over 100 K.", "rev-vdW-DF2": 0.0, "r²SCAN+rVV10": 0.0, "optB88-vdW": 0.0, "RPBE": 0.0}, {"member": "SiH3CH3", "note": "Any metal from the precursor by itself grows at this compound face's rates, though it would soon cover the face, so such growth may be false. The precursor's carbon has no sink in the model's main runs, so any that stays shuts the face, and limits the growth by assumption. A lack of deposition by the precursor alone, or a window's upper end, is therefore no sign that it's stable. In the other limit, if its carbon can also become graphite with no barrier, which may be too easy, the precursor alone first goes on depositing at 350 °C in rev-vdW-DF2. Only bare C atoms and chains become graphite, so any other fragments can jam the face, and delay that by over 100 K.", "rev-vdW-DF2": 0.0, "r²SCAN+rVV10": 0.0, "optB88-vdW": 0.0, "RPBE": 0.0}, {"member": "SiH3Cl", "note": "Any metal from the precursor by itself grows at this compound face's rates, though it would soon cover the face, so such growth may be false. The precursor's carbon has no sink in the model's main runs, so any that stays shuts the face, and limits the growth by assumption. A lack of deposition by the precursor alone, or a window's upper end, is therefore no sign that it's stable. In the other limit, if its carbon can also become graphite with no barrier, which may be too easy, the precursor alone first goes on depositing at 350 °C in rev-vdW-DF2. Only bare C atoms and chains become graphite, so any other fragments can jam the face, and delay that by over 100 K. ", "rev-vdW-DF2": 0.0, "r²SCAN+rVV10": 0.0, "optB88-vdW": 0.0, "RPBE": 0.0}, {"member": "SiH3N(CH3)2", "note": "Any metal from the precursor by itself grows at this compound face's rates, though it would soon cover the face, so such growth may be false. The precursor's carbon has no sink in the model's main runs, so any that stays shuts the face, and limits the growth by assumption. A lack of deposition by the precursor alone, or a window's upper end, is therefore no sign that it's stable. In the other limit, if its carbon can also become graphite with no barrier, which may be too easy, the precursor alone first goes on depositing at 350 °C in rev-vdW-DF2. Only bare C atoms and chains become graphite, so any other fragments can jam the face, and delay that by over 100 K.", "rev-vdW-DF2": 0.0, "r²SCAN+rVV10": 0.0, "optB88-vdW": 0.0, "RPBE": 0.0}, {"member": "SiH4", "note": "Any metal from the precursor by itself grows at this compound face's rates, though it would soon cover the face, so such growth may be false. The precursor's carbon has no sink in the model's main runs, so any that stays shuts the face, and limits the growth by assumption. A lack of deposition by the precursor alone, or a window's upper end, is therefore no sign that it's stable. In the other limit, if its carbon can also become graphite with no barrier, which may be too easy, the precursor alone first goes on depositing at 350 °C in rev-vdW-DF2. Only bare C atoms and chains become graphite, so any other fragments can jam the face, and delay that by over 100 K.", "rev-vdW-DF2": 0.0, "r²SCAN+rVV10": 0.0, "optB88-vdW": 0.0, "RPBE": 0.0}, {"member": "SiH4 and then H2", "note": "Any metal from the precursor by itself grows at this compound face's rates, though it would soon cover the face, so such growth may be false. The precursor's carbon has no sink in the model's main runs, so any that stays shuts the face, and limits the growth by assumption. A lack of deposition by the precursor alone, or a window's upper end, is therefore no sign that it's stable. In the other limit, if its carbon can also become graphite with no barrier, which may be too easy, the precursor alone first goes on depositing at 350 °C in rev-vdW-DF2. Only bare C atoms and chains become graphite, so any other fragments can jam the face, and delay that by over 100 K. Growth counts as self-limited at 325 to 450 °C in optB88-vdW, though it's unlimited at a lower temperature. Only thresholds tell the two apart, so it may still rise in step with the dose.", "rev-vdW-DF2": 0.0, "r²SCAN+rVV10": 0.0, "optB88-vdW": 0.0, "RPBE": 0.0}, {"member": "SiHCl3 and then H2", "note": "Any metal from the precursor by itself grows at this compound face's rates, though it would soon cover the face, so such growth may be false. The precursor's carbon has no sink in the model's main runs, so any that stays shuts the face, and limits the growth by assumption. A lack of deposition by the precursor alone, or a window's upper end, is therefore no sign that it's stable. In the other limit, if its carbon can also become graphite with no barrier, which may be too easy, the precursor alone first goes on depositing at 350 °C in rev-vdW-DF2. Only bare C atoms and chains become graphite, so any other fragments can jam the face, and delay that by over 100 K. Growth counts as self-limited at 325 to 450 °C in optB88-vdW, though it's unlimited at a lower temperature. Only thresholds tell the two apart, so it may still rise in step with the dose.", "rev-vdW-DF2": 0.0, "r²SCAN+rVV10": 0.0, "optB88-vdW": 0.0, "RPBE": 0.0}], "agreement": {"margin": 25.0, "all methods but RPBE": {"on_each_member's_sign": {"agree": 0, "disagree": 0, "too_close_to_tell": 12}, "on_each_pair's_order": {"agree": 0, "disagree": 0, "too_close_to_tell": 66}}, "all methods": {"on_each_member's_sign": {"agree": 0, "disagree": 0, "too_close_to_tell": 12}, "on_each_pair's_order": {"agree": 0, "disagree": 0, "too_close_to_tell": 66}}, "r²SCAN+rVV10 against rev-vdW-DF2": {"on_each_member's_sign": {"agree": 0, "disagree": 0, "too_close_to_tell": 12}, "on_each_pair's_order": {"agree": 0, "disagree": 0, "too_close_to_tell": 66}, "mean_difference": 0.0, "mean_absolute_difference_as_percent_of_the_mean_size": null, "mean_absolute_difference_in_changes_between_members_as_percent_of_their_mean_size": null}, "optB88-vdW against rev-vdW-DF2": {"on_each_member's_sign": {"agree": 0, "disagree": 0, "too_close_to_tell": 12}, "on_each_pair's_order": {"agree": 0, "disagree": 0, "too_close_to_tell": 66}, "mean_difference": 0.0, "mean_absolute_difference_as_percent_of_the_mean_size": null, "mean_absolute_difference_in_changes_between_members_as_percent_of_their_mean_size": null}, "RPBE against rev-vdW-DF2": {"on_each_member's_sign": {"agree": 0, "disagree": 0, "too_close_to_tell": 12}, "on_each_pair's_order": {"agree": 0, "disagree": 0, "too_close_to_tell": 66}, "mean_difference": 0.0, "mean_absolute_difference_as_percent_of_the_mean_size": null, "mean_absolute_difference_in_changes_between_members_as_percent_of_their_mean_size": null}}}]}